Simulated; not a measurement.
{"material": "Pm-3m MgAg(100) on F-43m InAs(110)", "family": "metals on semiconductors and insulators", "design": {"substrate": "InAs", "film": "MgAg", "fit": 1}, "method": "One abrupt interface between two stoichiometric slabs in vacuum, at 0 K, with the film strained to the substrate. Indices are on the axes of each space group's standard setting. Each crystal was relaxed beforehand in r²SCAN+rVV10 in VASP. The learned potential PET-MAD ranked its faces and endings, and with D3 chose the arrangement, and but for magnetic metals and some other magnets set the film's thinning and inner displacements and each slab's far face, which DFT holds as they are. r²SCAN+rVV10 in our DFT code (PAW, 480 eV, dipole correction) relaxed up to 6 Å on each side of the interface, and the same atoms of each slab alone, for up to three pairs of endings. The values are those of the pair with the highest work of separation less the cost of its two cuts, which is the potential's less what the bare slabs gain in DFT. Band edges are those of the unstrained bulk crystals in HSE06, plus any spin–orbit shift from r²SCAN in VASP, lined up by the atoms' potentials in each slab's middle, and followed to the interface along any field there.", "check_against_measurements": {"summary": "The barriers were compared with published measurements on 249 pairs, whatever face was measured and with a pair's two barriers related by its measured gap, and were 0.45 eV off for electrons and 0.53 for holes (root mean square), with the largest misses on wide gaps. Their differences between two substrates under one metal beat predicting none, though for electrons only narrowly without the gaps of over 5 eV, but those between two metals on one substrate didn't: they were 0.44 eV off against 0.38, though 70% of those measured at 0.2 eV or more had the right sign. The works were compared with those of 62 pairs, mostly from liquid drops on ceramics or glass and then raised by 28% (the median by which the solid metals' calculated surface energies exceed their liquids' measured surface tensions), and were 0.76 J/m² too high on average, most of all on nitrides, SiC and diamond, and their differences were worse than predicting none (1.04 against 0.54 J/m²). The dipole is unchecked. Where two metals' barriers were calculated to differ by 0.65 eV or more, the measured difference was typically a third of that, so a ranking of metals is the calculation's, and may not hold in real contacts. The 25 electron barriers that were calculated at 0.6 eV or less, with 1.5 eV or more for holes, were 0.5 eV too low on average. About a fifth of the library was added after this comparison: most of its magnets, ordered alloys and semimetals, every crystal of over 24 atoms, and those with Pr, Nd or a noble gas. Eleven electron barriers with those metals, seven of them Cr's, were then 0.77 eV off, or 0.43 without Cr on BN, which was 2.2 eV too low. Three more were stopped unfinished.", "properties": {"electron barrier": {"bar": "missed, with an error in a change of substrate of 0.63 eV, against a bar of 0.40 and 1.31 for predicting no change", "least_change_taken_as_resolved": "0.65 eV"}, "hole barrier": {"bar": "missed, with an error in a change of substrate of 0.80 eV, against a bar of 0.40 and 1.71 for predicting no change", "least_change_taken_as_resolved": "0.8 eV"}}, "failed": {"a barrier's change between two metals on one substrate": "an error of 0.44 eV, against a bar of 0.40 and 0.38 for predicting no change", "work of separation": "an error in a change of 1.04 J/m², against a bar of 0.45 and 0.54 for predicting no change"}}, "warnings": ["Nothing tests how far the two crystals would react in time, or whether this interface could be grown. Other faces, endings or oxygen contents can give very different values."], "caution": "Some of these results are doubtful; see the notes after them.", "substrate": {"formula": "InAs", "space_group": "F-43m", "lattice_lengths_A": [6.088, 6.088, 6.088], "face": "(110)", "cells_in_the_ending": 1, "outer_planes_before_relaxing": "InAs, InAs at 2.2 Å", "on_the_relaxed_bare_face": "each element's outermost atom lies at a depth of 0.0 Å for As and 0.7 Å for In", "hse06_gap_eV": 0.29, "r2scan_rvv10_gap_without_spin_orbit_coupling_eV": 0.12, "spin_orbit_coupling_included": true, "bare_ionisation_energy_eV": 5.13, "bare_electron_affinity_eV": 4.83}, "film": {"formula": "MgAg", "space_group": "Pm-3m", "lattice_lengths_A": [3.286, 3.286, 3.286], "face": "(100)", "cells_in_the_ending": 1, "outer_planes_before_relaxing": "Ag, Mg at 1.6 Å", "on_the_relaxed_bare_face": "each element's outermost atom lies at a depth of 0.0 Å for Ag and 1.5 Å for Mg", "note": "The lattice lengths are the unstrained crystal's, and the bare levels the strained film's.", "bare_work_function_eV": 4.25}, "fit": "12 cells of MgAg(100) on 5 of InAs(110), with [01-3] along [1-11], in 131.0 Å² and 206 atoms; the film is strained by +3.6% and −2.4% in the plane and −0.6% along its normal", "values": {"electron_barrier_eV": -0.28, "hole_barrier_eV": 0.57, "work_of_separation_J_per_m2": 1.16, "shortest_distance_across_A": 2.59, "interface_dipole_eV": -0.3}, "standard_errors": {"work_of_separation_J_per_m2": 0.03, "electron_barrier_eV": 0.28, "hole_barrier_eV": 0.28, "interface_dipole_eV": 0.47, "shortest_distance_across_A": 0.01}, "definitions": {"electron_barrier_eV": "The substrate's conduction edge less the Fermi level.", "hole_barrier_eV": "The Fermi level less the substrate's valence edge.", "work_of_separation_J_per_m2": "The energy to part the interface into two relaxed slabs, with the film still strained.", "shortest_distance_across_A": "The shortest distance between an atom of the substrate and one of the film.", "interface_dipole_eV": "How far joining raises the film's levels against the substrate's, from where a common vacuum level puts them.", "standard_errors": "Rough allowances for tied endings, a field in a slab, charge in r²SCAN's bands or a semimetal's gap on the k-mesh. They aren't statistical, and leave out the method's own error."}, "search": ["the learned potential PET-MAD, with D3's dispersion, relaxed 32 placings of 2 pairs of endings, and has a work of separation of 1.21 J/m² for this one", "InAs ends, before relaxing and in one cell of its face, in InAs, InAs at 2.2 Å", "MgAg ends, before relaxing and in one cell of its face, in Ag, Mg at 1.6 Å"], "other_endings": ["in the same DFT with MgAg ending in Mg, Ag at 1.6 Å, which ranks 0.04 J/m² behind: electron barrier −0.31 eV, hole barrier 0.60 eV, dipole −1.04 eV and work of separation 1.09 J/m², with a bare work function of 3.48 eV for MgAg and Mg–As nearest across (its joined cell's furthest atom, of Mg, moved 0.53 Å; less sure, for charge in r²SCAN's own bands and a negative barrier)", "another pair of endings ties with the first, in this ranking or in the potential's alone, so its values could have come first"], "bonding": "shortest distance across 2.59 Å (Ag–As, the film's atom first); contacts within 1.17 times their covalent radii and 0.7 Å of both atoms' shortest: Ag–As 9.9 per nm² at 2.59–3.01 Å, Ag–In 11.4 per nm² at 2.68–3.31 Å, Mg–As 0.8 per nm² at 2.83 Å, Mg–In 1.5 per nm² at 3.19–3.20 Å", "structure": {"cell_A": [[-8.609, 6.088, 0.0], [-4.305, -12.175, 0.0], [0.0, 0.0, 48.0]], "symbols": "In As In As In As In As In As In As In As In As In As In As In As In As In As In As In As In As In As In As In As In As In As In As In As In As In As In As In As In As In As In As In As In As In As In As In As In As In As In As In As In As In As In As In As In As In As In As In As In As In As In As In As In As In As In As In As Mg Ag Mg Ag Mg Ag Mg Ag Mg Ag Mg Ag Mg Ag Mg Ag Mg Ag Mg Ag Mg Ag Mg Ag Mg Ag Mg Ag Mg Ag Mg Ag Mg Ag Mg Ag Mg Ag Mg Ag Mg Ag Mg Ag Mg Ag Mg Ag Mg Ag Mg Ag Mg Ag Mg Ag Mg Ag Mg Ag Mg Ag Mg Ag Mg Ag Mg Ag Mg Ag Mg Ag Mg Ag Mg Ag Mg Ag Mg Ag Mg Ag Mg Ag Mg Ag Mg Ag Mg Ag Mg Ag Mg Ag Mg Ag", "substrate_atoms": 110, "positions_from_the_learned_potential_A": [[-8.61, -5.65, 7.26], [-6.45, -4.37, 6.53], [-6.45, -3.05, 8.84], [-8.6, -1.53, 8.96], [-8.61, -6.07, 11.11], [-6.45, -4.53, 11.06], [-6.46, -3.04, 13.23], [-8.61, -1.52, 13.23], [-4.3, -0.0, 15.38], [-6.46, -4.57, 15.38], [-6.46, -3.04, 17.54], [-4.3, -1.52, 17.54], [-8.61, -6.09, 19.69], [-6.46, -4.57, 19.69], [-6.46, -3.04, 21.84], [-8.61, -1.52, 21.84], [-8.63, -6.06, 23.93], [-6.44, -4.6, 23.96], [-6.39, -3.08, 26.08], [-8.61, -1.67, 26.09], [-8.42, -6.04, 28.15], [-6.2, -4.64, 28.22], [-8.61, 0.43, 7.26], [-6.45, 1.72, 6.53], [-6.45, 3.03, 8.84], [-8.6, 4.55, 8.96], [-8.61, 0.02, 11.11], [-6.45, 1.55, 11.06], [-6.46, 3.04, 13.23], [-8.61, 4.57, 13.23], [-8.61, -6.09, 15.38], [-6.46, 1.52, 15.38], [-6.46, 3.04, 17.54], [-8.61, -7.61, 17.54], [-8.61, 0.0, 19.69], [-6.46, 1.52, 19.69], [-6.46, 3.04, 21.84], [-8.61, 4.57, 21.84], [-8.65, 0.01, 24.01], [-6.48, 1.51, 24.0], [-6.49, 3.0, 26.16], [-8.62, 4.55, 26.07], [-8.52, -0.82, 28.55], [-6.84, 1.46, 28.35], [-4.3, -5.65, 7.26], [-2.15, -4.37, 6.53], [-2.14, -3.05, 8.84], [-4.3, -1.53, 8.96], [-4.3, -6.07, 11.11], [-2.15, -4.53, 11.06], [-2.15, -3.04, 13.23], [-4.3, -1.52, 13.23], [-0.0, -0.0, 15.38], [-2.15, -4.57, 15.38], [-2.15, -3.04, 17.54], [-8.61, 4.57, 17.54], [-4.3, -6.09, 19.69], [-2.15, -4.57, 19.69], [-2.15, -3.04, 21.84], [-4.3, -1.52, 21.84], [-4.25, -6.05, 23.98], [-2.15, -4.49, 24.14], [-2.2, -2.98, 26.37], [-4.34, -1.45, 26.15], [-4.52, -6.97, 28.78], [-1.94, -3.32, 29.09], [-4.3, 0.43, 7.26], [-6.45, -10.45, 6.53], [-6.45, -9.14, 8.84], [-8.6, -7.62, 8.96], [-4.3, 0.02, 11.11], [-6.45, -10.62, 11.06], [-6.46, -9.13, 13.23], [-8.61, -7.61, 13.23], [-4.3, -6.09, 15.38], [-2.15, 1.52, 15.38], [-6.46, -9.13, 17.54], [-4.3, -7.61, 17.54], [-4.3, 0.0, 19.69], [-2.15, 1.52, 19.69], [-6.46, -9.13, 21.84], [-8.61, -7.61, 21.84], [-4.33, 0.0, 23.96], [-2.17, 1.49, 23.94], [-6.44, -8.96, 25.88], [-8.67, -7.6, 26.07], [-4.43, 0.16, 28.25], [-6.53, -10.48, 28.02], [-4.3, -11.74, 7.26], [-10.76, -4.37, 6.53], [-10.75, -3.05, 8.84], [-4.3, -7.62, 8.96], [-4.3, -12.15, 11.11], [-10.76, -4.53, 11.06], [-10.76, -3.04, 13.23], [-4.3, -7.61, 13.23], [-8.61, -0.0, 15.38], [-10.76, -4.57, 15.38], [-10.76, -3.04, 17.54], [-8.61, -1.52, 17.54], [0.0, 0.0, 19.69], [-10.76, -4.57, 19.69], [-10.76, -3.04, 21.84], [-4.3, -7.61, 21.84], [-0.02, 0.01, 23.93], [-10.79, -4.59, 23.97], [-10.82, -3.1, 26.11], [-4.26, -7.56, 26.19], [-4.41, -12.07, 28.07], [-10.67, -4.52, 28.39], [-7.79, 1.35, 41.47], [-9.94, 0.33, 39.94], [-7.79, 1.35, 38.28], [-9.95, 0.33, 36.69], [-7.79, 1.35, 35.06], [-9.92, 0.33, 33.41], [-7.94, 1.4, 31.59], [-10.57, 0.31, 29.92], [-2.41, -3.72, 41.47], [-4.56, -4.74, 39.94], [-2.41, -3.73, 38.28], [-4.56, -4.74, 36.69], [-2.41, -3.73, 35.06], [-4.66, -4.8, 33.38], [-2.41, -3.76, 31.85], [-4.52, -4.46, 30.23], [-5.64, -2.71, 41.47], [-7.79, -3.72, 39.94], [-5.64, -2.71, 38.28], [-7.79, -3.73, 36.69], [-5.64, -2.71, 35.06], [-7.75, -3.73, 33.36], [-5.6, -2.65, 32.0], [-7.51, -3.39, 30.11], [-8.87, -1.7, 41.47], [-11.02, -2.71, 39.94], [-8.87, -1.7, 38.28], [-11.02, -2.71, 36.69], [-8.87, -1.7, 35.06], [-11.04, -2.69, 33.36], [-8.87, -1.57, 31.69], [-10.91, -2.51, 30.03], [-3.49, -6.77, 41.47], [-5.64, -7.78, 39.94], [-3.49, -6.77, 38.28], [-5.64, -7.78, 36.69], [-3.49, -6.77, 35.06], [-5.62, -7.78, 33.46], [-3.57, -6.78, 31.83], [-6.85, -8.32, 29.56], [-6.72, -5.75, 41.47], [-8.87, -6.77, 39.94], [-6.72, -5.75, 38.28], [-8.87, -6.77, 36.69], [-6.72, -5.75, 35.06], [-8.86, -6.69, 33.47], [-6.7, -5.88, 31.53], [-9.1, -6.99, 30.58], [-9.95, -4.74, 41.47], [-12.1, -5.75, 39.94], [-9.94, -4.74, 38.28], [-12.1, -5.75, 36.69], [-9.95, -4.74, 35.06], [-12.09, -5.62, 33.36], [-9.78, -4.56, 31.72], [-11.82, -5.84, 30.48], [-4.56, -9.81, 41.47], [-2.41, 1.35, 39.94], [-4.56, -9.81, 38.28], [-2.41, 1.35, 36.69], [-4.56, -9.81, 35.06], [-2.23, 1.28, 33.37], [-4.61, -9.68, 31.57], [-2.58, 1.17, 30.5], [-7.79, -8.8, 41.47], [-5.64, 2.36, 39.94], [-7.79, -8.8, 38.28], [-5.64, 2.36, 36.69], [-7.79, -8.8, 35.06], [-5.74, 2.31, 33.49], [-7.8, -8.86, 32.07], [-5.53, 2.42, 30.39], [-6.72, 4.39, 41.47], [-8.87, 3.38, 39.94], [-6.72, 4.39, 38.28], [-8.87, 3.38, 36.69], [-6.72, 4.39, 35.06], [-8.93, 3.3, 33.49], [-6.82, 4.3, 32.06], [-8.09, 3.64, 29.62], [-1.34, -0.68, 41.47], [-3.49, -1.69, 39.94], [-1.33, -0.68, 38.28], [-3.49, -1.7, 36.69], [-1.34, -0.68, 35.06], [-3.33, -1.71, 33.45], [-1.17, -0.89, 31.6], [-3.61, -1.64, 30.28], [-4.56, 0.33, 41.47], [-6.72, -0.68, 39.94], [-4.56, 0.33, 38.28], [-6.72, -0.68, 36.69], [-4.56, 0.33, 35.06], [-6.84, -0.6, 33.41], [-4.56, 0.31, 32.04], [-6.36, -0.7, 30.29]], "relaxed_positions_A": [[-8.61, -5.65, 7.26], [-6.45, -4.37, 6.53], [-6.45, -3.05, 8.84], [-8.6, -1.53, 8.96], [-8.61, -6.07, 11.11], [-6.45, -4.53, 11.06], [-6.46, -3.04, 13.23], [-8.61, -1.52, 13.23], [-4.3, 0.0, 15.38], [-6.46, -4.57, 15.38], [-6.46, -3.04, 17.54], [-4.3, -1.52, 17.54], [-8.61, -6.09, 19.69], [-6.46, -4.57, 19.69], [-6.46, -3.04, 21.84], [-8.61, -1.52, 21.84], [-8.63, -6.07, 23.96], [-6.44, -4.6, 23.96], [-6.38, -3.08, 26.1], [-8.6, -1.66, 26.08], [-8.43, -6.09, 28.19], [-6.22, -4.67, 28.2], [-8.61, 0.43, 7.26], [-6.45, 1.72, 6.53], [-6.45, 3.03, 8.84], [-8.6, 4.55, 8.96], [-8.61, 0.02, 11.11], [-6.45, 1.55, 11.06], [-6.46, 3.04, 13.23], [-8.61, 4.57, 13.23], [-8.61, -6.09, 15.38], [-6.46, 1.52, 15.38], [-6.46, 3.04, 17.54], [-8.61, -7.61, 17.54], [-8.61, 0.0, 19.69], [-6.46, 1.52, 19.69], [-6.46, 3.04, 21.84], [-8.61, 4.57, 21.84], [-8.64, 0.01, 24.02], [-6.47, 1.5, 23.98], [-6.48, 2.97, 26.16], [-8.62, 4.52, 26.05], [-8.52, -0.85, 28.56], [-6.86, 1.47, 28.35], [-4.3, -5.65, 7.26], [-2.15, -4.37, 6.53], [-2.14, -3.05, 8.84], [-4.3, -1.53, 8.96], [-4.3, -6.07, 11.11], [-2.15, -4.53, 11.06], [-2.15, -3.04, 13.23], [-4.3, -1.52, 13.23], [0.0, 0.0, 15.38], [-2.15, -4.57, 15.38], [-2.15, -3.04, 17.54], [-8.61, 4.57, 17.54], [-4.3, -6.09, 19.69], [-2.15, -4.57, 19.69], [-2.15, -3.04, 21.84], [-4.3, -1.52, 21.84], [-4.25, -6.05, 23.99], [-2.14, -4.48, 24.12], [-2.22, -3.0, 26.39], [-4.34, -1.44, 26.17], [-4.49, -6.93, 28.77], [-1.98, -3.34, 29.07], [-4.3, 0.43, 7.26], [-6.45, -10.45, 6.53], [-6.45, -9.14, 8.84], [-8.6, -7.62, 8.96], [-4.3, 0.02, 11.11], [-6.45, -10.62, 11.06], [-6.46, -9.13, 13.23], [-8.61, -7.61, 13.23], [-4.3, -6.09, 15.38], [-2.15, 1.52, 15.38], [-6.46, -9.13, 17.54], [-4.3, -7.61, 17.54], [-4.3, 0.0, 19.69], [-2.15, 1.52, 19.69], [-6.46, -9.13, 21.84], [-8.61, -7.61, 21.84], [-4.32, -0.0, 23.99], [-2.16, 1.5, 23.93], [-6.42, -8.97, 25.91], [-8.66, -7.62, 26.07], [-4.44, 0.14, 28.31], [-6.5, -10.55, 28.01], [-4.3, -11.74, 7.26], [-10.76, -4.37, 6.53], [-10.75, -3.05, 8.84], [-4.3, -7.62, 8.96], [-4.3, -12.15, 11.11], [-10.76, -4.53, 11.06], [-10.76, -3.04, 13.23], [-4.3, -7.61, 13.23], [-8.61, 0.0, 15.38], [-10.76, -4.57, 15.38], [-10.76, -3.04, 17.54], [-8.61, -1.52, 17.54], [0.0, 0.0, 19.69], [-10.76, -4.57, 19.69], [-10.76, -3.04, 21.84], [-4.3, -7.61, 21.84], [-0.01, -0.0, 23.95], [-10.79, -4.59, 23.95], [-10.8, -3.11, 26.1], [-4.24, -7.55, 26.17], [-4.37, -12.12, 28.08], [-10.67, -4.52, 28.36], [-7.79, 1.37, 41.57], [-9.94, 0.35, 40.04], [-7.79, 1.37, 38.38], [-9.95, 0.35, 36.8], [-7.79, 1.37, 35.16], [-9.92, 0.34, 33.46], [-7.94, 1.43, 31.62], [-10.57, 0.29, 29.91], [-2.41, -3.7, 41.57], [-4.56, -4.72, 40.04], [-2.41, -3.71, 38.38], [-4.56, -4.72, 36.8], [-2.41, -3.71, 35.16], [-4.62, -4.79, 33.43], [-2.39, -3.75, 31.85], [-4.52, -4.44, 30.24], [-5.64, -2.69, 41.57], [-7.79, -3.7, 40.04], [-5.64, -2.69, 38.38], [-7.79, -3.71, 36.8], [-5.64, -2.69, 35.16], [-7.78, -3.69, 33.43], [-5.61, -2.65, 32.05], [-7.5, -3.39, 30.13], [-8.87, -1.68, 41.57], [-11.02, -2.69, 40.04], [-8.87, -1.68, 38.38], [-11.02, -2.69, 36.8], [-8.87, -1.68, 35.16], [-11.02, -2.67, 33.41], [-8.88, -1.54, 31.67], [-10.95, -2.56, 30.08], [-3.49, -6.75, 41.57], [-5.64, -7.76, 40.04], [-3.49, -6.75, 38.38], [-5.64, -7.76, 36.8], [-3.49, -6.75, 35.16], [-5.63, -7.75, 33.52], [-3.58, -6.78, 31.83], [-6.85, -8.32, 29.53], [-6.72, -5.73, 41.57], [-8.87, -6.75, 40.04], [-6.72, -5.73, 38.38], [-8.87, -6.75, 36.8], [-6.72, -5.73, 35.16], [-8.86, -6.67, 33.51], [-6.7, -5.84, 31.59], [-9.08, -6.99, 30.62], [-9.95, -4.72, 41.57], [-12.1, -5.73, 40.04], [-9.94, -4.72, 38.38], [-12.1, -5.73, 36.8], [-9.95, -4.72, 35.16], [-12.09, -5.6, 33.44], [-9.78, -4.56, 31.76], [-11.83, -5.83, 30.52], [-4.56, -9.79, 41.57], [-2.41, 1.37, 40.04], [-4.56, -9.79, 38.38], [-2.41, 1.37, 36.8], [-4.56, -9.79, 35.16], [-2.23, 1.27, 33.43], [-4.6, -9.69, 31.68], [-2.53, 1.21, 30.54], [-7.79, -8.78, 41.57], [-5.64, 2.38, 40.04], [-7.79, -8.78, 38.38], [-5.64, 2.38, 36.8], [-7.79, -8.78, 35.16], [-5.74, 2.32, 33.54], [-7.77, -8.84, 32.1], [-5.55, 2.45, 30.4], [-6.72, 4.41, 41.57], [-8.87, 3.4, 40.04], [-6.72, 4.41, 38.38], [-8.87, 3.4, 36.8], [-6.72, 4.41, 35.16], [-8.93, 3.31, 33.55], [-6.82, 4.33, 32.1], [-8.13, 3.68, 29.66], [-1.34, -0.66, 41.57], [-3.49, -1.67, 40.04], [-1.33, -0.66, 38.38], [-3.49, -1.68, 36.8], [-1.34, -0.66, 35.16], [-3.32, -1.7, 33.48], [-1.16, -0.87, 31.67], [-3.6, -1.63, 30.34], [-4.56, 0.35, 41.57], [-6.72, -0.66, 40.04], [-4.56, 0.35, 38.38], [-6.72, -0.66, 36.8], [-4.56, 0.35, 35.16], [-6.86, -0.57, 33.42], [-4.55, 0.33, 32.06], [-6.37, -0.7, 30.34]], "largest_force_eV_per_A": 0.015}, "notes_on_the_results": {"known_limit": "Against measurements of liquid metals on crystals with a gap, this method's works of separation did worse than predicting no change. They are those of ideal, clean faces, and can be many times the measured ones, above all on diamond, SiC and nitrides. Our DFT code often warns that a k-mesh, which is shifted off Γ, lacks the crystal's symmetry. For 107 bulk crystals with that warning, the HSE06 gaps were within 0.1 eV of VASP's. Its effect on the slabs is untested. ", "warnings": ["r²SCAN all but closes InAs's gap, so its edges are less sure.", "The Fermi level has reached r²SCAN's own conduction band, whose carriers hold it back, so the barriers are less sure. The edges are read just behind the relaxed atoms.", "A negative barrier's size isn't reliable, since the edges were corrected after the charge had settled, and the k-mesh misses the band's extremum. It means that there is little or no barrier, and that the other is about the gap.", "The joined cell has rearranged, moving an atom of As in InAs by 1.5 Å and an atom of Ag in MgAg by 1.5 Å, and another search could end elsewhere.", "The crystals have begun to react or mix, and the values include that. These atoms have lost at least half of their shortest bonds to their own crystal, and are bonded to the other: 1 As of InAs (from In to Ag)."]}, "run_times": ["structure search with the learned potential PET-MAD and D3 (206 atoms): 363 s on 16 vCPUs (AMD EPYC).", "r²SCAN+rVV10 potentials and edges of a bulk crystal in our DFT code (2 atoms): 4 s on 16 vCPUs (AMD EPYC).", "HSE06 band edges of a bulk crystal in our DFT code (2 atoms): 6 s on 16 vCPUs (AMD EPYC).", "r²SCAN+rVV10 relaxation of a slab in our DFT code, 5 runs (96 to 206 atoms): 111 to 1,250 s each on 16 vCPUs (AMD EPYC, Intel Xeon).", "r²SCAN+rVV10 single point of a slab in our DFT code, 2 runs (206 atoms): 554 to 699 s each on 60 vCPUs (Intel Xeon).", "r²SCAN+rVV10 single point of a slab in our DFT code, 3 runs (96 to 110 atoms): 146 to 215 s each on 16 vCPUs (AMD EPYC, Intel Xeon)."]}